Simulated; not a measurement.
{"formula": "Zr6CoS2", "space_group": "Pnnm", "property": "plasma frequency and Fermi velocity", "method": {"name": "r²SCAN", "program": "The DFT code and BoltzTraP2 26.3.1", "known_error": "In our tests on 28 metals, its plasma frequencies missed the measured ones by 13% in the median and were mostly too high, most of all in the magnets Fe and FeSn, at 1.7 and 2.6 times the measured."}, "notes": ["BoltzTraP2 interpolated the bands from 1045 irreducible k-points. The sums over the Fermi surface are at 300 K, without spin–orbit coupling. The plasma frequency is Drude's, unscreened. All electrons are taken to have one mean free path λ, which isn't calculated. Correlations that make electrons heavier are left out."], "structure": {"cell": {"a": 12.795, "b": 15.513, "c": 3.44}, "sites": [["Zr", "4g", 0.0219, 0.103, 0], ["Zr", "4g", 0.0906, 0.5801, 0], ["Zr", "4g", 0.3047, 0.7044, 0], ["Zr", "4g", 0.3279, 0.4846, 0], ["Zr", "4g", 0.3823, 0.9128, 0], ["Zr", "4g", 0.4131, 0.2517, 0], ["Co", "4g", 0.2598, 0.0924, 0], ["S", "4g", 0.0628, 0.2868, 0], ["S", "4g", 0.1897, 0.8489, 0]], "relaxed_in": "r²SCAN", "starting_structure": "a guess, made by putting other elements into another crystal's structure, and relaxing or resizing it with learned potentials"}, "values": {"plasma_frequency_eV": 2.55, "rms_fermi_velocity_1e5_m_per_s": 2.38, "resistivity_times_mean_free_path_1e-16_ohm_m2": 20.6, "lowest_plasma_frequency_eV": 1.18, "highest_plasma_frequency_eV": 4.02, "resistivity_times_mean_free_path_along_best_axis_1e-16_ohm_m2": 9.34, "resistivity_times_mean_free_path_along_worst_axis_1e-16_ohm_m2": 66.1}, "ground_state": {"method": "r²SCAN", "program": "dft", "energy_above_hull_meV_per_atom": 0, "magnetic_order": "none"}, "notes_on_the_results": {"notes": ["The plasma frequency is 4.02 eV along c, 1.42 along a and 1.18 along b, with a root mean square of 2.55. On their own k-mesh, these sums have 0.84 states per eV and atom at the Fermi level.", "The resistivity times λ is 9.34 × 10⁻¹⁶ Ω m² along c, 42.7 along a and 66.1 along b, with a harmonic mean of 20.6."]}, "run_times": {"this_property": ["r²SCAN single point with band energies, 10 runs (36 atoms, 84 k-points): from 60 s (bands at 32 k-points) to 5.8 min (bands at 320 k-points) on 16 vCPUs (Intel Xeon), summing to 31 min.", "BoltzTraP2, band interpolation and Boltzmann transport, 5 runs (36 atoms): from 3 s (24 bands, 32 irreducible k-points) to 14 s (25 bands, 1,045 irreducible k-points) on 4 vCPUs (AMD EPYC), summing to 28 s.", "Together these used 8.2 vCPU-hours."]}}